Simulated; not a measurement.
{"formula": "Mn5Ge3B", "space_group": "P6_3/mcm", "property": "plasma frequency and Fermi velocity", "method": {"name": "r²SCAN", "program": "The DFT code and BoltzTraP2 26.3.1", "known_error": "In our tests on 28 metals, its plasma frequencies missed the measured ones by 13% in the median and were mostly too high, most of all in the magnets Fe and FeSn, at 1.7 and 2.6 times the measured."}, "notes": ["BoltzTraP2 interpolated the bands from 210 irreducible k-points. The sums over the Fermi surface are at 300 K, without spin–orbit coupling. The plasma frequency is Drude's, unscreened. All electrons are taken to have one mean free path λ, which isn't calculated. Correlations that make electrons heavier are left out.", "These are the figures of the magnetic order that is given, and can change much with that order.", "The remaining notes are on the crystal's structure and ground state.", "r²SCAN can give a metal moments that are too large, or that the real one lacks, and can choose the wrong order."], "values": {"plasma_frequency_eV": 2.98, "rms_fermi_velocity_1e5_m_per_s": 3.56, "resistivity_times_mean_free_path_1e-16_ohm_m2": 21.6, "lowest_plasma_frequency_eV": 2.82, "highest_plasma_frequency_eV": 3.05, "resistivity_times_mean_free_path_along_best_axis_1e-16_ohm_m2": 20.7, "resistivity_times_mean_free_path_along_worst_axis_1e-16_ohm_m2": 23.7, "spin_polarisation_of_current_percent": 8}, "structure": {"cell": {"a": 7.203, "c": 4.967}, "sites": [["Mn", "4d", "1/3", "2/3", 0], ["Mn", "6g", 0.2382, 0, 0.25], ["Ge", "6g", 0.5979, 0, 0.25], ["B", "2b", 0, 0, 0]], "relaxed_in": "r²SCAN", "starting_structure": "a guess, made by putting other elements into another crystal's structure, and relaxing or resizing it with learned potentials"}, "ground_state": {"method": "r²SCAN", "program": "dft", "energy_above_hull_meV_per_atom": 60, "magnetic_order": "ferromagnetic"}, "notes_on_the_results": {"notes": ["The plasma frequency is 3.05 eV in the ab plane and 2.82 along c, with a root mean square of 2.98.", "The resistivity times λ is 20.7 × 10⁻¹⁶ Ω m² in the ab plane and 23.7 along c, with a harmonic mean of 21.6.", "The mean plasma frequency is 2.19 eV for the majority spin and 2.02 eV for the minority spin, which add in squares. In these sums the two spins have 0.13 and 0.20 states per eV and atom, with root-mean-square velocities of 4.17 and 3.10 × 10⁵ m/s. With one relaxation time, the current's spin polarisation is 8%, in favour of the majority spin."]}, "run_times": {"this_property": ["r²SCAN single point with band energies, 5 runs (18 atoms, 490 k-points, spin-polarised): from 22 s (bands at 48 k-points) to 60 s (bands at 320 k-points) on 16 vCPUs (AMD EPYC), summing to 3.4 min.", "BoltzTraP2, band interpolation and Boltzmann transport, 3 runs (18 atoms): from 7 s (16 bands, 48 irreducible k-points) to 8 s (18 bands, 84 irreducible k-points) on 4 vCPUs (AMD EPYC), summing to 22 s.", "Together these used 56 vCPU-minutes."]}}